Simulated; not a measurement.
{"material": "Pm-3m NdCd(100) on Fm-3m NiO(100)", "family": "metals on semiconductors and insulators", "design": {"substrate": "NiO", "film": "NdCd", "fit": 1}, "method": "One abrupt interface between two stoichiometric slabs in vacuum, at 0 K, with the film strained to the substrate. Indices are on the axes of each space group's standard setting. Each crystal was relaxed beforehand in r²SCAN+rVV10 in VASP. The learned potential PET-MAD ranked its faces and endings, and with D3 chose the arrangement, and but for magnetic metals and some other magnets set the film's thinning and inner displacements and each slab's far face, which DFT holds as they are. r²SCAN+rVV10 in our DFT code (PAW, 480 eV, dipole correction) relaxed up to 6 Å on each side of the interface, and the same atoms of each slab alone, for up to three pairs of endings. The values are those of the pair with the highest work of separation less the cost of its two cuts, which is the potential's less what the bare slabs gain in DFT. Band edges are those of the unstrained bulk crystals in HSE06, plus any spin–orbit shift from r²SCAN in VASP, lined up by the atoms' potentials in each slab's middle, and followed to the interface along any field there.", "check_against_measurements": {"summary": "The barriers were compared with published measurements on 249 pairs, whatever face was measured and with a pair's two barriers related by its measured gap, and were 0.45 eV off for electrons and 0.53 for holes (root mean square), with the largest misses on wide gaps. Their differences between two substrates under one metal beat predicting none, though for electrons only narrowly without the gaps of over 5 eV, but those between two metals on one substrate didn't: they were 0.44 eV off against 0.38, though 70% of those measured at 0.2 eV or more had the right sign. The works were compared with those of 62 pairs, mostly from liquid drops on ceramics or glass and then raised by 28% (the median by which the solid metals' calculated surface energies exceed their liquids' measured surface tensions), and were 0.76 J/m² too high on average, most of all on nitrides, SiC and diamond, and their differences were worse than predicting none (1.04 against 0.54 J/m²). The dipole is unchecked. Where two metals' barriers were calculated to differ by 0.65 eV or more, the measured difference was typically a third of that, so a ranking of metals is the calculation's, and may not hold in real contacts. The 25 electron barriers that were calculated at 0.6 eV or less, with 1.5 eV or more for holes, were 0.5 eV too low on average. About a fifth of the library was added after this comparison: most of its magnets, ordered alloys and semimetals, every crystal of over 24 atoms, and those with Pr, Nd or a noble gas. Eleven electron barriers with those metals, seven of them Cr's, were then 0.77 eV off, or 0.43 without Cr on BN, which was 2.2 eV too low. Three more were stopped unfinished.", "properties": {"electron barrier": {"bar": "missed, with an error in a change of substrate of 0.63 eV, against a bar of 0.40 and 1.31 for predicting no change", "least_change_taken_as_resolved": "0.65 eV"}, "hole barrier": {"bar": "missed, with an error in a change of substrate of 0.80 eV, against a bar of 0.40 and 1.71 for predicting no change", "least_change_taken_as_resolved": "0.8 eV"}}, "failed": {"a barrier's change between two metals on one substrate": "an error of 0.44 eV, against a bar of 0.40 and 0.38 for predicting no change", "work of separation": "an error in a change of 1.04 J/m², against a bar of 0.45 and 0.54 for predicting no change"}}, "known_limit": "Against measurements of liquid metals on crystals with a gap, this method's works of separation did worse than predicting no change. They are those of ideal, clean faces, and can be many times the measured ones, above all on diamond, SiC and nitrides. Our DFT code often warns that a k-mesh, which is shifted off Γ, lacks the crystal's symmetry. For 107 bulk crystals with that warning, the HSE06 gaps were within 0.1 eV of VASP's. Its effect on the slabs is untested.", "warnings": ["HSE06 can miss a magnet's gap by over 1 eV. It makes those of iron(III)'s and chromium(III)'s oxides too wide, and those of manganese(II)'s compounds too narrow.", "The 4f electrons of Nd are held in the core, as for a trivalent atom, by pslibrary's PAW files with an added f projector that was set by agreement with VASP.", "Nothing tests how far the two crystals would react in time, or whether this interface could be grown. Other faces, endings or oxygen contents can give very different values."], "caution": "Some of these results are doubtful; see the notes after them.", "substrate": {"formula": "NiO", "space_group": "Fm-3m", "lattice_lengths_A": [4.149, 4.149, 4.149], "face": "(100)", "cells_in_the_ending": 1, "outer_planes_before_relaxing": "Ni₂O₂, Ni₂O₂ at 2.1 Å", "on_the_relaxed_bare_face": "each element's outermost atom lies at a depth of 0.0 Å for O and 0.0 Å for Ni", "space_group_note": "The group is that without the spins. The cell was relaxed in a magnetic order of lower symmetry.", "hse06_gap_eV": 4.63, "r2scan_rvv10_gap_without_spin_orbit_coupling_eV": 2.4, "spin_orbit_coupling_included": false, "bare_ionisation_energy_eV": 6.06, "bare_electron_affinity_eV": 1.43}, "film": {"formula": "NdCd", "space_group": "Pm-3m", "lattice_lengths_A": [3.823, 3.823, 3.823], "face": "(100)", "cells_in_the_ending": 1, "outer_planes_before_relaxing": "Nd, Cd at 1.9 Å", "on_the_relaxed_bare_face": "each element's outermost atom lies at a depth of 0.0 Å for Nd and 1.9 Å for Cd", "note": "The lattice lengths are the unstrained crystal's, and the bare levels the strained film's.", "bare_work_function_eV": 2.98}, "fit": "5 cells of NdCd(100) on 4 of NiO(100), with [02-1] along [001], in 68.9 Å² and 184 atoms; the film is strained by −2.8% and −3.0% in the plane and +5.7% along its normal", "values": {"electron_barrier_eV": 2.38, "hole_barrier_eV": 2.25, "work_of_separation_J_per_m2": 2.65, "shortest_distance_across_A": 2.31, "interface_dipole_eV": -0.83}, "standard_errors": {"work_of_separation_J_per_m2": 0.75, "electron_barrier_eV": 0.1, "hole_barrier_eV": 0.1, "interface_dipole_eV": 0.39, "shortest_distance_across_A": 0.06}, "definitions": {"electron_barrier_eV": "The substrate's conduction edge less the Fermi level.", "hole_barrier_eV": "The Fermi level less the substrate's valence edge.", "work_of_separation_J_per_m2": "The energy to part the interface into two relaxed slabs, with the film still strained.", "shortest_distance_across_A": "The shortest distance between an atom of the substrate and one of the film.", "interface_dipole_eV": "How far joining raises the film's levels against the substrate's, from where a common vacuum level puts them.", "standard_errors": "Rough allowances for tied endings, a field in a slab, charge in r²SCAN's bands or a semimetal's gap on the k-mesh. They aren't statistical, and leave out the method's own error."}, "search": ["the learned potential PET-MAD, with D3's dispersion, relaxed 32 placings of 2 pairs of endings, and has a work of separation of 0.56 J/m² for this one", "NiO ends, before relaxing and in one cell of its face, in Ni₂O₂, Ni₂O₂ at 2.1 Å", "NdCd ends, before relaxing and in one cell of its face, in Nd, Cd at 1.9 Å", "the potential has no spin, and was given Mg in place of Ni and La in place of Nd"], "other_endings": ["in the same DFT with NdCd ending in Cd, Nd at 1.9 Å, which ranks 1.60 J/m² behind: electron barrier 2.58 eV, hole barrier 2.04 eV, dipole −0.06 eV and work of separation 1.16 J/m², with a bare work function of 3.96 eV for NdCd and Cd–O nearest across (its joined cell's furthest atom, of Cd, moved 0.25 Å; less sure, for an unsettled relaxation)", "another pair of endings ties with the first, in this ranking or in the potential's alone, so its values could have come first"], "bonding": "shortest distance across 2.31 Å (Nd–O, the film's atom first); contacts within 1.17 times their covalent radii and 0.7 Å of both atoms' shortest: Nd–O 11.6 per nm² at 2.31–2.89 Å, Nd–Ni 11.6 per nm² at 2.52–2.95 Å", "magnetism": ["bulk NiO is antiferromagnetic, with 1.6 µB on Ni, which came lowest from 3 collinear starts in VASP's r²SCAN before it was relaxed, by 170 meV for each magnetic atom; longer and non-collinear orders weren't tried, and the real crystal's may differ", "in our DFT code's spheres, which differ from VASP's, its magnetic atoms nearest the interface have 1.1 to 1.4 µB on Ni, against 1.6 µB on Ni at the bare face; inside the slab they have 1.6 µB on Ni", "NiO's cells are counted as magnetic ones, and its slab's moments needn't cancel", "with spins started as in the bulk, the joined cell has 4.5 µB, and its parts 0.0"], "moments_of_the_structures_atoms_bohr_magnetons": [1.56, 0.06, -1.56, -0.06, 1.58, -0.03, -1.58, 0.03, 1.57, -0.0, -1.57, 0.0, 1.57, -0.0, -1.57, 0.0, 1.57, 0.0, -1.57, 0.0, 1.57, -0.0, -1.57, 0.0, 1.57, 0.0, -1.56, -0.01, 1.57, -0.03, -1.58, 0.02, 1.33, -0.04, -1.16, 0.06, 1.56, 0.06, -1.56, -0.06, 1.58, -0.03, -1.58, 0.03, 1.57, -0.0, -1.57, 0.0, 1.57, -0.0, -1.57, 0.0, 1.57, -0.0, -1.57, 0.0, 1.57, -0.0, -1.57, -0.0, 1.57, 0.0, -1.56, -0.01, 1.58, -0.0, -1.57, 0.03, 1.09, -0.04, -1.17, 0.03, 1.56, 0.06, -1.56, -0.06, 1.58, -0.03, -1.58, 0.03, 1.57, -0.0, -1.57, 0.0, 1.57, -0.0, -1.57, 0.0, 1.57, -0.0, -1.57, 0.0, 1.57, -0.0, -1.57, 0.0, 1.57, 0.01, -1.56, -0.0, 1.58, -0.03, -1.58, 0.02, 1.35, -0.03, -1.18, 0.04, 1.56, 0.06, -1.56, -0.06, 1.58, -0.03, -1.58, 0.03, 1.57, -0.0, -1.57, 0.0, 1.57, -0.0, -1.57, 0.0, 1.57, -0.0, -1.57, -0.0, 1.57, -0.0, -1.57, -0.0, 1.56, 0.01, -1.57, -0.0, 1.58, -0.01, -1.57, 0.02, 1.15, -0.04, -1.17, 0.04, 0.03, 0.22, 0.03, 0.18, 0.01, -0.15, -0.0, 0.05, 0.03, 0.21, 0.02, 0.19, -0.0, -0.11, 0.02, 0.09, 0.04, 0.2, 0.03, 0.19, 0.0, -0.13, 0.0, -0.0, 0.03, 0.2, 0.03, 0.19, 0.01, -0.1, 0.0, -0.01, 0.03, 0.22, 0.03, 0.18, 0.0, -0.14, 0.0, 0.05], "structure": {"cell_A": [[5.873, 5.862, 0.0], [-5.873, 5.862, 0.0], [0.0, 0.0, 48.0]], "symbols": "Ni O Ni O Ni O Ni O Ni O Ni O Ni O Ni O Ni O Ni O Ni O Ni O Ni O Ni O Ni O Ni O Ni O Ni O Ni O Ni O Ni O Ni O Ni O Ni O Ni O Ni O Ni O Ni O Ni O Ni O Ni O Ni O Ni O Ni O Ni O Ni O Ni O Ni O Ni O Ni O Ni O Ni O Ni O Ni O Ni O Ni O Ni O Ni O Ni O Ni O Ni O Ni O Ni O Ni O Ni O Ni O Ni O Ni O Ni O Ni O Ni O Ni O Ni O Ni O Ni O Ni O Ni O Ni O Ni O Ni O Ni O Ni O Cd Nd Cd Nd Cd Nd Cd Nd Cd Nd Cd Nd Cd Nd Cd Nd Cd Nd Cd Nd Cd Nd Cd Nd Cd Nd Cd Nd Cd Nd Cd Nd Cd Nd Cd Nd Cd Nd Cd Nd", "substrate_atoms": 144, "positions_from_the_learned_potential_A": [[2.93, 5.84, 6.87], [-1.47, 7.3, 6.85], [-2.94, 8.77, 6.87], [-1.47, 10.24, 6.85], [-1.47, 7.3, 8.96], [-2.94, 8.77, 8.99], [-1.47, 10.23, 8.96], [2.93, 5.84, 8.98], [-2.94, 8.77, 11.07], [-1.47, 10.23, 11.09], [2.94, 5.84, 11.07], [-1.47, 7.3, 11.09], [-1.47, 10.23, 13.18], [2.94, 5.84, 13.18], [-1.47, 7.3, 13.18], [-2.94, 8.77, 13.18], [2.94, 5.84, 15.25], [-1.47, 7.31, 15.25], [-2.94, 8.77, 15.25], [-1.47, 10.24, 15.25], [-1.47, 7.31, 17.33], [-2.94, 8.78, 17.33], [-1.47, 10.24, 17.33], [2.94, 5.85, 17.33], [-2.93, 8.77, 19.43], [-1.47, 10.24, 19.42], [2.93, 5.84, 19.43], [-1.46, 7.31, 19.43], [-1.46, 10.22, 21.5], [2.93, 5.83, 21.51], [-1.45, 7.3, 21.58], [-2.93, 8.77, 21.53], [-2.96, 5.87, 23.78], [-1.46, 7.35, 23.75], [-2.92, 8.78, 23.63], [-1.43, 10.27, 23.6], [-0.0, 5.84, 6.87], [-4.41, 7.3, 6.85], [-0.0, 2.91, 6.87], [1.47, 4.37, 6.85], [-4.41, 7.3, 8.96], [-0.0, 2.91, 8.99], [1.47, 4.37, 8.96], [-0.0, 5.84, 8.98], [-0.0, 2.91, 11.07], [1.47, 4.37, 11.09], [-0.0, 5.84, 11.07], [-4.41, 7.3, 11.09], [1.47, 4.37, 13.18], [0.0, 5.84, 13.18], [-4.4, 7.3, 13.18], [0.0, 2.91, 13.18], [0.0, 5.84, 15.25], [-4.4, 7.31, 15.25], [0.0, 2.91, 15.25], [1.47, 4.38, 15.25], [-4.4, 7.31, 17.33], [0.0, 2.92, 17.33], [1.47, 4.38, 17.33], [0.0, 5.85, 17.33], [-0.0, 2.92, 19.43], [1.47, 4.38, 19.43], [-0.0, 5.85, 19.44], [-4.4, 7.32, 19.42], [1.45, 4.38, 21.55], [0.0, 5.84, 21.58], [-4.39, 7.32, 21.51], [-0.01, 2.92, 21.53], [5.85, 5.88, 23.42], [1.43, 1.44, 23.63], [-0.04, 2.87, 23.67], [1.5, 4.33, 23.69], [-0.0, 11.7, 6.87], [1.47, 7.3, 6.85], [-0.0, 8.77, 6.87], [1.47, 10.24, 6.85], [1.47, 7.3, 8.96], [-0.0, 8.77, 8.99], [1.47, 10.23, 8.96], [-0.0, 11.7, 8.98], [-0.0, 8.77, 11.07], [1.47, 10.23, 11.09], [-0.0, 11.7, 11.07], [1.47, 7.3, 11.09], [1.47, 10.23, 13.18], [0.0, 11.7, 13.18], [1.47, 7.3, 13.18], [0.0, 8.77, 13.18], [0.0, 11.7, 15.25], [1.47, 7.31, 15.25], [0.0, 8.77, 15.25], [1.47, 10.24, 15.25], [1.47, 7.31, 17.33], [0.0, 8.78, 17.33], [1.47, 10.24, 17.33], [0.0, 11.71, 17.33], [0.01, 8.77, 19.43], [1.47, 10.24, 19.42], [0.0, 11.71, 19.41], [1.47, 7.31, 19.43], [1.48, 10.24, 21.52], [0.0, 11.71, 21.45], [1.46, 7.3, 21.57], [0.01, 8.77, 21.54], [0.04, 5.81, 23.88], [1.54, 7.29, 23.73], [0.04, 8.8, 23.74], [1.42, 10.31, 23.64], [-2.94, 5.84, 6.87], [4.4, 7.3, 6.85], [2.93, 8.77, 6.87], [-1.47, 4.37, 6.85], [4.4, 7.3, 8.96], [2.93, 8.77, 8.99], [-1.47, 4.37, 8.96], [-2.94, 5.84, 8.98], [2.94, 8.77, 11.07], [-1.47, 4.37, 11.09], [-2.94, 5.84, 11.07], [4.4, 7.3, 11.09], [-1.47, 4.37, 13.18], [-2.94, 5.84, 13.18], [4.4, 7.3, 13.18], [2.94, 8.77, 13.18], [-2.94, 5.84, 15.25], [4.4, 7.31, 15.25], [2.94, 8.77, 15.25], [-1.47, 4.38, 15.25], [4.4, 7.31, 17.33], [2.94, 8.78, 17.33], [-1.47, 4.38, 17.33], [-2.94, 5.85, 17.33], [2.93, 8.78, 19.43], [-1.47, 4.38, 19.43], [-2.93, 5.85, 19.44], [4.4, 7.32, 19.41], [-1.47, 4.4, 21.57], [-2.93, 5.85, 21.55], [4.38, 7.33, 21.49], [2.93, 8.79, 21.54], [2.99, 5.8, 23.61], [4.4, 7.29, 23.59], [2.93, 8.8, 23.67], [-1.49, 4.36, 23.72], [-1.04, 2.1, 41.15], [-2.22, 4.44, 39.14], [-1.04, 2.1, 37.03], [-2.22, 4.45, 34.91], [-1.05, 2.1, 32.89], [-2.22, 4.36, 30.73], [-0.9, 1.74, 28.34], [-1.65, 4.4, 26.64], [-3.39, 6.79, 41.15], [1.3, 3.27, 39.14], [-3.39, 6.79, 37.03], [1.3, 3.28, 34.91], [-3.4, 6.79, 32.89], [1.32, 3.25, 30.69], [-3.57, 6.65, 28.69], [1.35, 3.6, 26.65], [3.66, 4.44, 41.15], [2.48, 6.79, 39.14], [3.66, 4.45, 37.03], [2.48, 6.79, 34.91], [3.65, 4.45, 32.89], [2.62, 6.79, 30.76], [3.88, 4.59, 28.39], [2.06, 7.12, 26.57], [1.31, 9.13, 41.15], [0.13, 11.48, 39.14], [1.31, 9.14, 37.03], [0.13, 11.48, 34.91], [1.3, 9.14, 32.89], [0.06, 11.51, 30.85], [1.19, 9.18, 28.79], [0.55, 11.11, 26.4], [0.13, 5.61, 41.15], [-1.04, 7.96, 39.14], [0.13, 5.62, 37.03], [-1.05, 7.97, 34.91], [0.13, 5.62, 32.89], [-1.13, 8.03, 30.77], [0.21, 5.75, 28.93], [-1.37, 7.5, 26.59]], "relaxed_positions_A": [[2.93, 5.84, 6.87], [-1.47, 7.3, 6.85], [-2.94, 8.77, 6.87], [-1.47, 10.24, 6.85], [-1.47, 7.3, 8.96], [-2.94, 8.77, 8.99], [-1.47, 10.23, 8.96], [2.93, 5.84, 8.98], [-2.94, 8.77, 11.07], [-1.47, 10.23, 11.09], [2.94, 5.84, 11.07], [-1.47, 7.3, 11.09], [-1.47, 10.23, 13.18], [2.94, 5.84, 13.18], [-1.47, 7.3, 13.18], [-2.94, 8.77, 13.18], [2.94, 5.84, 15.25], [-1.47, 7.31, 15.25], [-2.94, 8.77, 15.25], [-1.47, 10.24, 15.25], [-1.47, 7.31, 17.33], [-2.94, 8.78, 17.33], [-1.47, 10.24, 17.33], [2.94, 5.85, 17.33], [-2.93, 8.79, 19.39], [-1.46, 10.25, 19.39], [2.94, 5.85, 19.39], [-1.46, 7.31, 19.41], [-1.43, 10.26, 21.47], [2.94, 5.84, 21.42], [-1.45, 7.32, 21.49], [-2.91, 8.79, 21.44], [-3.01, 5.96, 23.71], [-1.42, 7.32, 23.65], [-2.81, 8.79, 23.56], [-1.29, 10.26, 23.58], [-0.0, 5.84, 6.87], [-4.41, 7.3, 6.85], [-0.0, 2.91, 6.87], [1.47, 4.37, 6.85], [-4.41, 7.3, 8.96], [-0.0, 2.91, 8.99], [1.47, 4.37, 8.96], [-0.0, 5.84, 8.98], [-0.0, 2.91, 11.07], [1.47, 4.37, 11.09], [-0.0, 5.84, 11.07], [-4.41, 7.3, 11.09], [1.47, 4.37, 13.18], [0.0, 5.84, 13.18], [-4.4, 7.3, 13.18], [0.0, 2.91, 13.18], [0.0, 5.84, 15.25], [-4.4, 7.31, 15.25], [0.0, 2.91, 15.25], [1.47, 4.38, 15.25], [-4.4, 7.31, 17.33], [0.0, 2.92, 17.33], [1.47, 4.38, 17.33], [0.0, 5.85, 17.33], [-0.01, 2.93, 19.4], [1.46, 4.39, 19.4], [-0.0, 5.85, 19.41], [-4.4, 7.33, 19.4], [1.47, 4.38, 21.48], [-0.0, 5.84, 21.52], [-4.4, 7.37, 21.48], [-0.03, 2.94, 21.44], [5.82, 6.09, 23.46], [1.44, 1.61, 23.65], [-0.15, 2.94, 23.57], [1.5, 4.33, 23.6], [-0.0, 11.7, 6.87], [1.47, 7.3, 6.85], [-0.0, 8.77, 6.87], [1.47, 10.24, 6.85], [1.47, 7.3, 8.96], [-0.0, 8.77, 8.99], [1.47, 10.23, 8.96], [-0.0, 11.7, 8.98], [-0.0, 8.77, 11.07], [1.47, 10.23, 11.09], [-0.0, 11.7, 11.07], [1.47, 7.3, 11.09], [1.47, 10.23, 13.18], [0.0, 11.7, 13.18], [1.47, 7.3, 13.18], [0.0, 8.77, 13.18], [0.0, 11.7, 15.25], [1.47, 7.31, 15.25], [0.0, 8.77, 15.25], [1.47, 10.24, 15.25], [1.47, 7.31, 17.33], [0.0, 8.78, 17.33], [1.47, 10.24, 17.33], [0.0, 11.71, 17.33], [0.01, 8.78, 19.4], [1.47, 10.26, 19.4], [-0.0, 11.73, 19.38], [1.46, 7.31, 19.41], [1.46, 10.28, 21.48], [0.0, 11.75, 21.4], [1.47, 7.3, 21.48], [0.02, 8.78, 21.46], [0.04, 5.79, 23.7], [1.47, 7.28, 23.6], [0.08, 8.77, 23.61], [1.47, 10.33, 23.63], [-2.94, 5.84, 6.87], [4.4, 7.3, 6.85], [2.93, 8.77, 6.87], [-1.47, 4.37, 6.85], [4.4, 7.3, 8.96], [2.93, 8.77, 8.99], [-1.47, 4.37, 8.96], [-2.94, 5.84, 8.98], [2.94, 8.77, 11.07], [-1.47, 4.37, 11.09], [-2.94, 5.84, 11.07], [4.4, 7.3, 11.09], [-1.47, 4.37, 13.18], [-2.94, 5.84, 13.18], [4.4, 7.3, 13.18], [2.94, 8.77, 13.18], [-2.94, 5.84, 15.25], [4.4, 7.31, 15.25], [2.94, 8.77, 15.25], [-1.47, 4.38, 15.25], [4.4, 7.31, 17.33], [2.94, 8.78, 17.33], [-1.47, 4.38, 17.33], [-2.94, 5.85, 17.33], [2.93, 8.79, 19.4], [-1.48, 4.4, 19.41], [-2.94, 5.86, 19.41], [4.4, 7.33, 19.39], [-1.5, 4.41, 21.49], [-2.95, 5.89, 21.52], [4.36, 7.33, 21.46], [2.91, 8.81, 21.45], [3.01, 5.68, 23.57], [4.24, 7.34, 23.56], [2.86, 8.81, 23.58], [-1.54, 4.42, 23.63], [-0.99, 1.86, 40.01], [-2.17, 4.21, 38.01], [-0.99, 1.87, 35.9], [-2.17, 4.21, 33.78], [-0.99, 1.87, 31.76], [-2.09, 4.22, 29.72], [-0.87, 1.64, 27.81], [-1.85, 4.21, 25.92], [-3.34, 6.55, 40.01], [1.36, 3.03, 38.01], [-3.34, 6.56, 35.9], [1.36, 3.04, 33.78], [-3.34, 6.56, 31.76], [1.36, 3.03, 29.77], [-3.6, 6.43, 27.82], [1.46, 3.18, 25.7], [3.71, 4.21, 40.01], [2.53, 6.55, 38.01], [3.71, 4.22, 35.9], [2.53, 6.56, 33.78], [3.7, 4.21, 31.76], [2.56, 6.6, 29.88], [3.68, 4.4, 27.85], [2.36, 6.98, 25.74], [1.36, 8.9, 40.01], [0.18, 11.24, 38.01], [1.36, 8.91, 35.9], [0.18, 11.25, 33.78], [1.36, 8.9, 31.76], [0.17, 11.23, 29.95], [1.32, 8.93, 28.03], [0.29, 10.76, 25.65], [0.19, 5.38, 40.01], [-0.99, 7.72, 38.01], [0.19, 5.39, 35.9], [-0.99, 7.73, 33.78], [0.18, 5.39, 31.76], [-1.09, 7.7, 29.75], [0.39, 5.46, 27.9], [-1.27, 7.57, 25.94]], "largest_force_eV_per_A": 0.194}, "notes_on_the_results": {"warnings": ["Relaxation hadn't settled in the joined cell (0.19 eV/Å)."]}, "run_times": ["structure search with the learned potential PET-MAD and D3 (184 atoms): 249 s on 16 vCPUs (Intel Xeon).", "r²SCAN+rVV10 potentials and edges of a bulk crystal in our DFT code (4 atoms): 7 s on 16 vCPUs (AMD EPYC).", "HSE06 band edges of a bulk crystal in our DFT code (4 atoms): 9 s on 16 vCPUs (AMD EPYC).", "r²SCAN+rVV10 relaxation of a slab in our DFT code, 4 runs (184 atoms): 8,110 to 22,906 s each on 16 vCPUs (AMD EPYC, Intel Xeon).", "r²SCAN+rVV10 relaxation of a slab in our DFT code, 5 runs (40 to 184 atoms): 45 to 4,448 s each on 16 vCPUs (AMD EPYC, Intel Xeon).", "r²SCAN+rVV10 single point of a slab in our DFT code, 2 runs (184 atoms): 1,083 to 2,067 s each on 60 vCPUs (AMD EPYC, Intel Xeon).", "r²SCAN+rVV10 single point of a slab in our DFT code, 3 runs (40 to 144 atoms): 18 to 383 s each on 16 vCPUs (AMD EPYC)."]}